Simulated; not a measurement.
{"material": "Amm2 BaTiO₃(010) on Pnma LaFeO₃(100)", "family": "junctions of semiconductors and insulators", "design": {"substrate": "LaFeO3", "film": "BaTiO3 Amm2", "fit": 1}, "method": "One abrupt interface between two stoichiometric slabs in vacuum, at 0 K, with the film strained to the substrate. Indices are on the axes of each space group's standard setting. Each crystal was relaxed beforehand in r²SCAN+rVV10 in VASP. The learned potential PET-MAD ranked its faces and endings, and with D3 chose the arrangement, and but for magnetic metals and some other magnets set the film's thinning and inner displacements and each slab's far face, which DFT holds as they are. r²SCAN+rVV10 in our DFT code (PAW, 480 eV, dipole correction) relaxed up to 6 Å on each side of the interface, and the same atoms of each slab alone, for up to three pairs of endings. The values are those of the pair with the highest work of separation less the cost of its two cuts, which is the potential's less what the bare slabs gain in DFT. Band edges are those of the unstrained bulk crystals in HSE06, plus any spin–orbit shift from r²SCAN in VASP, lined up by the atoms' potentials in each slab's middle, and followed to the interface along any field there.", "check_against_measurements": {"summary": "The valence offsets were compared with published measurements on 103 pairs, whatever face was measured, and the conduction offsets on 40, many of them derived from measured gaps. They were 0.91 and 0.93 eV off (root mean square). Half of the valence offsets were within 0.38 eV, but 19 missed by over 1 eV, and the worst by 3.9 eV. Sorted afterwards, those with a face that is said to be made neutral by a partly filled plane, or with a warning of a field, did no better than predicting no change, and those with a gap of over 6 eV were about 1.2 eV off. The work and the dipole are unchecked. About a fifth of the library was added after this comparison: most of its magnets, ordered alloys and semimetals, every crystal of over 24 atoms, and those with Pr, Nd or a noble gas.", "properties": {"valence offset": {"bar": "missed, with a mean error in a change of 0.92 eV, against a bar of 0.35 and 1.76 for predicting no change", "least_change_taken_as_resolved": "0.95 eV"}, "conduction offset": {"bar": "missed, with a mean error in a change of 0.70 eV, against a bar of 0.35 and 1.42 for predicting no change", "least_change_taken_as_resolved": "0.95 eV"}}}, "warnings": ["HSE06 can miss a magnet's gap by over 1 eV. It makes those of iron(III)'s and chromium(III)'s oxides too wide, and those of manganese(II)'s compounds too narrow.", "Nothing tests how far the two crystals would react in time, or whether this interface could be grown. Other faces, endings or oxygen contents can give very different values."], "caution": "Some of these results are doubtful; see the notes after them.", "substrate": {"formula": "LaFeO3", "space_group": "Pnma", "lattice_lengths_A": [5.544, 7.82, 5.533], "face": "(100)", "cells_in_the_ending": 1, "outer_planes_before_relaxing": "O, O at 0.4 Å, LaFe₂O₂ at 1.5 Å, La at 1.7 Å (the cut goes through a plane of O₂, and leaves it partly filled, with O)", "on_the_relaxed_bare_face": "each element's outermost atom lies at a depth of 0.0 Å for O, 1.0 Å for Fe and 1.0 Å for La", "space_group_note": "The group is that without the spins. The cell was relaxed in a magnetic order of lower symmetry.", "hse06_gap_eV": 3.66, "r2scan_rvv10_gap_without_spin_orbit_coupling_eV": 1.7, "spin_orbit_coupling_included": false, "bare_ionisation_energy_eV": 6.64, "bare_electron_affinity_eV": 2.98}, "film": {"formula": "BaTiO3", "space_group": "Amm2", "lattice_lengths_A": [3.972, 5.668, 5.683], "face": "(010)", "cells_in_the_ending": 1, "outer_planes_before_relaxing": "O, BaTiO at 1.4 Å, O₂ at 2.8 Å (the cut goes through a plane of O₂, and leaves it partly filled, with O)", "on_the_relaxed_bare_face": "each element's outermost atom lies at a depth of 0.0 Å for O, 1.1 Å for Ba and 1.3 Å for Ti", "note": "The lattice lengths are the unstrained crystal's, and the bare levels the strained film's.", "hse06_gap_eV": 3.52, "r2scan_rvv10_gap_without_spin_orbit_coupling_eV": 2.44, "spin_orbit_coupling_included": true, "bare_ionisation_energy_eV": 7.12, "bare_electron_affinity_eV": 3.61}, "fit": "2 cells of BaTiO₃(010) on 1 of LaFeO₃(100), with [001] along [001], in 43.3 Å² and 140 atoms; the film is strained by −1.6% and −2.6% in the plane and +1.1% along its normal", "values": {"valence_offset_eV": -0.78, "conduction_offset_eV": -0.92, "work_of_separation_J_per_m2": 2.87, "shortest_distance_across_A": 1.93, "interface_dipole_eV": -0.3, "alignment": "staggered (type II), with the lower conduction edge in BaTiO₃ and the higher valence edge in LaFeO₃"}, "standard_errors": {"work_of_separation_J_per_m2": 0.04, "valence_offset_eV": 0.01, "conduction_offset_eV": 0.01, "interface_dipole_eV": 0.04, "shortest_distance_across_A": 0.03}, "definitions": {"valence_offset_eV": "The film's valence edge less the substrate's.", "conduction_offset_eV": "The film's conduction edge less the substrate's.", "work_of_separation_J_per_m2": "The energy to part the interface into two relaxed slabs, with the film still strained.", "shortest_distance_across_A": "The shortest distance between an atom of the substrate and one of the film.", "interface_dipole_eV": "How far joining raises the film's levels against the substrate's, from where a common vacuum level puts them.", "standard_errors": "Rough allowances for tied endings, a field in a slab, charge in r²SCAN's bands or a semimetal's gap on the k-mesh. They aren't statistical, and leave out the method's own error."}, "search": ["the learned potential PET-MAD, with D3's dispersion, relaxed 48 placings of 2 pairs of endings, and has a work of separation of 3.13 J/m² for this one", "LaFeO₃ ends, before relaxing and in one cell of its face, in O, O at 0.4 Å, LaFe₂O₂ at 1.5 Å, La at 1.7 Å (the cut goes through a plane of O₂, and leaves it partly filled, with O)", "BaTiO₃ ends, before relaxing and in one cell of its face, in O, BaTiO at 1.4 Å, O₂ at 2.8 Å (the cut goes through a plane of O₂, and leaves it partly filled, with O)", "the potential has no spin, and was given Ga in place of Fe"], "other_endings": ["in the same DFT with LaFeO₃ ending in O₂, LaFe₂O₂ at 1.2 Å, La at 1.4 Å, O₂ at 2.4 Å, which ranks 0.07 J/m² behind: valence offset −0.79 eV, conduction offset −0.93 eV, dipole −0.21 eV and work of separation 2.80 J/m², with a bare ionisation energy of 6.54 eV for LaFeO₃ and Ti–O nearest across (its joined cell's furthest atom, of O, moved 0.22 Å)", "another pair of endings ties with the first, in this ranking or in the potential's alone, so its values could have come first"], "bonding": "shortest distance across 1.93 Å (Ti–O, the film's atom first); contacts within 1.17 times their covalent radii and 0.7 Å of both atoms' shortest: Ti–O 4.6 per nm² at 1.93 Å, O–Fe 4.6 per nm² at 2.03 Å, O–La 9.2 per nm² at 2.61–2.82 Å, Ba–O 4.6 per nm² at 2.90–2.93 Å", "magnetism": ["bulk LaFeO₃ is antiferromagnetic, with 4.0 µB on Fe, which came lowest from 4 collinear starts in VASP's r²SCAN before it was relaxed, by 93 meV for each magnetic atom; longer and non-collinear orders weren't tried, and the real crystal's may differ", "in our DFT code's spheres, which differ from VASP's, its magnetic atoms nearest the interface have 3.8 µB on Fe, against 3.6 µB on Fe at the bare face; inside the slab they have 3.7 to 3.8 µB on Fe", "LaFeO₃'s cells are counted as magnetic ones, and its slab's moments needn't cancel", "LaFeO₃'s edges leave out spin–orbit coupling", "with spins started as in the bulk, the joined cell has 0.0 µB, and its parts 0.0"], "moments_of_the_structures_atoms_bohr_magnetons": [-0.19, 0.19, -0.0, 0.01, 3.55, -3.55, -0.08, 0.0, -0.06, 0.06, 0.11, 0.06, -0.0, -0.02, -3.69, 3.69, -0.01, -0.0, -0.03, -0.02, 0.0, -0.03, -0.0, 0.0, 3.78, -3.73, 0.0, -0.0, -0.0, 0.01, 0.01, -0.0, -0.0, -0.0, -3.79, 3.79, -0.0, -0.0, 0.0, -0.01, -0.01, 0.0, 0.0, 0.0, 3.78, -3.78, 0.0, -0.0, -0.0, 0.0, 0.0, -0.0, -0.0, -0.0, -3.76, 3.76, -0.0, 0.0, -0.01, 0.01, -0.02, 0.02, 0.0, -0.0, 3.78, -3.78, 0.0, -0.0, 0.09, -0.09, 0.0, -0.0, -0.0, -0.0, 0.0, 0.0, 0.0, -0.0, 0.0, 0.0, 0.0, 0.0, -0.0, 0.0, -0.0, -0.0, -0.0, -0.0, 0.0, -0.0, -0.0, -0.0, -0.0, -0.0, -0.0, -0.0, 0.0, -0.0, -0.0, -0.0, -0.0, -0.0, -0.02, 0.0, -0.08, 0.0, -0.0, -0.0, -0.0, 0.0, 0.0, 0.0, -0.0, 0.0, 0.0, 0.0, -0.0, 0.0, 0.0, 0.0, 0.0, 0.0, 0.0, 0.0, 0.0, 0.0, 0.0, 0.0, 0.0, 0.0, 0.0, -0.0, 0.0, 0.0, 0.0, 0.0, 0.0, 0.02, -0.0, 0.08], "structure": {"cell_A": [[5.533, 0.0, 0.0], [0.0, 7.82, 0.0], [0.0, 0.0, 51.84]], "symbols": "O O La O Fe Fe O La O O O O La O Fe Fe O La O O O O La O Fe Fe O La O O O O La O Fe Fe O La O O O O La O Fe Fe O La O O O O La O Fe Fe O La O O O O La O Fe Fe O La O O O Ba Ti O O O Ba Ti O O O Ba Ti O O O Ba Ti O O O Ba Ti O O O Ba Ti O O O Ba Ti O O O Ba Ti O O O Ba Ti O O O Ba Ti O O O Ba Ti O O O Ba Ti O O O Ba Ti O O O Ba Ti O O", "substrate_atoms": 70, "positions_from_the_learned_potential_A": [[2.05, 3.88, 6.58], [3.83, 0.02, 6.64], [2.92, 5.77, 7.61], [0.18, 1.99, 7.58], [5.36, 0.06, 7.65], [0.41, 3.87, 7.53], [5.29, 5.62, 7.53], [2.82, 1.89, 7.69], [1.28, 4.09, 9.17], [1.49, 7.56, 8.53], [4.06, 3.63, 9.04], [4.36, 0.18, 9.29], [0.02, 5.83, 10.23], [2.35, 1.88, 10.3], [2.78, 0.0, 10.42], [2.73, 3.85, 10.4], [3.07, 5.88, 10.36], [5.48, 2.04, 10.44], [1.25, 4.21, 11.69], [1.2, 7.5, 11.55], [3.97, 3.6, 11.92], [3.97, 0.31, 11.92], [2.73, 5.86, 12.96], [0.41, 1.95, 13.05], [0.0, 0.0, 13.13], [0.0, 3.91, 13.13], [5.12, 5.86, 13.2], [2.8, 1.95, 13.29], [1.56, 4.22, 14.33], [1.56, 7.51, 14.33], [4.33, 3.6, 14.69], [4.33, 0.31, 14.69], [0.04, 5.86, 15.73], [2.35, 1.95, 15.82], [2.77, 0.0, 15.9], [2.77, 3.91, 15.9], [3.18, 5.86, 15.98], [5.5, 1.95, 16.06], [1.21, 4.22, 17.1], [1.21, 7.51, 17.1], [3.97, 3.6, 17.47], [3.97, 0.31, 17.47], [2.73, 5.86, 18.5], [0.41, 1.95, 18.59], [0.0, 0.0, 18.67], [0.0, 3.91, 18.67], [5.12, 5.86, 18.75], [2.8, 1.95, 18.84], [1.56, 4.22, 19.87], [1.56, 7.51, 19.87], [4.32, 3.61, 20.17], [4.33, 0.3, 20.17], [0.06, 5.86, 21.33], [2.42, 1.96, 21.35], [2.79, 7.8, 21.39], [2.8, 3.93, 21.39], [3.17, 5.87, 21.47], [5.52, 1.95, 21.53], [1.32, 4.16, 22.66], [1.31, 7.57, 22.65], [4.05, 3.63, 22.85], [4.05, 0.29, 22.86], [2.79, 5.86, 24.08], [0.31, 1.95, 24.05], [5.53, 7.8, 24.12], [5.53, 3.93, 24.12], [5.23, 5.86, 24.01], [2.77, 1.96, 24.17], [4.13, 0.09, 25.51], [4.13, 3.82, 25.51], [1.37, 3.92, 45.26], [0.01, 5.87, 44.21], [2.56, 3.92, 43.98], [2.93, 5.87, 44.09], [1.44, 3.92, 42.57], [4.27, 3.92, 42.66], [2.76, 5.86, 41.16], [5.44, 3.89, 41.21], [0.04, 5.89, 41.21], [4.2, 3.93, 39.78], [1.44, 3.93, 39.75], [5.52, 5.85, 38.33], [2.69, 3.86, 38.33], [2.8, 5.89, 38.33], [1.44, 3.93, 36.91], [4.2, 3.93, 36.88], [2.75, 5.85, 35.46], [5.46, 3.86, 35.46], [0.04, 5.89, 35.46], [4.2, 3.93, 34.05], [1.44, 3.93, 34.02], [5.52, 5.85, 32.6], [2.69, 3.86, 32.6], [2.8, 5.89, 32.6], [1.42, 3.92, 31.18], [4.19, 3.91, 31.14], [2.75, 5.86, 29.74], [5.48, 3.89, 29.75], [0.02, 5.87, 29.73], [4.17, 3.89, 28.33], [1.41, 3.93, 28.29], [0.01, 5.86, 26.89], [2.76, 3.92, 26.89], [2.84, 5.87, 26.86], [1.49, 4.03, 25.42], [1.37, 0.01, 45.26], [0.01, 1.96, 44.21], [2.56, 0.01, 43.98], [2.93, 1.96, 44.09], [1.44, 0.01, 42.57], [4.27, 0.01, 42.66], [2.76, 1.95, 41.16], [5.44, 7.8, 41.21], [0.04, 1.98, 41.21], [4.2, 0.02, 39.78], [1.44, 0.02, 39.75], [5.52, 1.94, 38.33], [2.69, 7.77, 38.33], [2.8, 1.98, 38.33], [1.44, 0.02, 36.91], [4.2, 0.02, 36.88], [2.75, 1.94, 35.46], [5.46, 7.77, 35.46], [0.04, 1.98, 35.46], [4.2, 0.02, 34.05], [1.44, 0.02, 34.02], [5.52, 1.94, 32.6], [2.69, 7.77, 32.6], [2.8, 1.98, 32.6], [1.42, 0.0, 31.18], [4.19, 0.01, 31.14], [2.75, 1.94, 29.74], [5.48, 7.8, 29.74], [0.04, 1.97, 29.74], [4.17, 0.02, 28.33], [1.41, 7.81, 28.29], [0.01, 1.96, 26.9], [2.76, 7.81, 26.88], [2.71, 1.96, 26.82], [1.49, 7.7, 25.42]], "relaxed_positions_A": [[2.05, 3.88, 6.58], [3.83, 0.02, 6.64], [2.92, 5.77, 7.61], [0.18, 1.99, 7.58], [5.36, 0.06, 7.65], [0.41, 3.87, 7.53], [5.29, 5.62, 7.53], [2.82, 1.89, 7.69], [1.28, 4.09, 9.17], [1.49, 7.56, 8.53], [4.06, 3.63, 9.04], [4.36, 0.18, 9.29], [0.02, 5.83, 10.23], [2.35, 1.88, 10.3], [2.78, 0.0, 10.42], [2.73, 3.85, 10.4], [3.07, 5.88, 10.36], [5.48, 2.04, 10.44], [1.25, 4.21, 11.69], [1.2, 7.5, 11.55], [3.97, 3.6, 11.92], [3.97, 0.31, 11.92], [2.73, 5.86, 12.96], [0.41, 1.95, 13.05], [0.0, 0.0, 13.13], [0.0, 3.91, 13.13], [5.12, 5.86, 13.2], [2.8, 1.95, 13.29], [1.56, 4.22, 14.33], [1.56, 7.51, 14.33], [4.33, 3.6, 14.69], [4.33, 0.31, 14.69], [0.04, 5.86, 15.73], [2.35, 1.95, 15.82], [2.77, 0.0, 15.9], [2.77, 3.91, 15.9], [3.18, 5.86, 15.98], [5.5, 1.95, 16.06], [1.21, 4.22, 17.1], [1.21, 7.51, 17.1], [3.97, 3.6, 17.47], [3.97, 0.31, 17.47], [2.73, 5.86, 18.5], [0.41, 1.95, 18.59], [0.0, 0.0, 18.67], [0.0, 3.91, 18.67], [5.12, 5.86, 18.75], [2.8, 1.95, 18.84], [1.56, 4.22, 19.87], [1.56, 7.51, 19.87], [4.32, 3.6, 20.21], [4.32, 0.31, 20.21], [0.06, 5.86, 21.32], [2.36, 1.95, 21.37], [2.78, 7.8, 21.42], [2.79, 3.93, 21.42], [3.2, 5.86, 21.53], [5.51, 1.95, 21.56], [1.29, 4.2, 22.7], [1.29, 7.53, 22.69], [4.02, 3.58, 22.93], [4.02, 0.33, 22.93], [2.78, 5.86, 24.13], [0.34, 1.96, 24.1], [5.51, 7.8, 24.17], [5.51, 3.93, 24.17], [5.18, 5.86, 24.06], [2.76, 1.96, 24.25], [4.12, 0.1, 25.61], [4.12, 3.82, 25.61], [1.37, 3.92, 45.34], [0.01, 5.87, 44.29], [2.57, 3.92, 44.07], [2.93, 5.88, 44.17], [1.44, 3.92, 42.66], [4.27, 3.92, 42.75], [2.76, 5.86, 41.25], [5.44, 3.89, 41.3], [0.04, 5.89, 41.29], [4.2, 3.93, 39.86], [1.44, 3.93, 39.83], [5.52, 5.85, 38.41], [2.7, 3.86, 38.41], [2.81, 5.89, 38.41], [1.44, 3.93, 37.0], [4.21, 3.93, 36.97], [2.75, 5.85, 35.55], [5.46, 3.86, 35.55], [0.04, 5.89, 35.55], [4.2, 3.93, 34.13], [1.44, 3.93, 34.1], [5.52, 5.85, 32.68], [2.7, 3.86, 32.68], [2.81, 5.89, 32.68], [1.42, 3.92, 31.27], [4.19, 3.92, 31.24], [2.75, 5.86, 29.83], [5.48, 3.89, 29.82], [0.01, 5.87, 29.82], [4.17, 3.89, 28.42], [1.4, 3.93, 28.39], [0.0, 5.86, 26.97], [2.75, 3.92, 26.97], [2.84, 5.87, 26.95], [1.5, 4.05, 25.5], [1.37, 0.01, 45.34], [0.01, 1.96, 44.29], [2.57, 0.01, 44.07], [2.93, 1.97, 44.17], [1.44, 0.01, 42.66], [4.27, 0.01, 42.75], [2.76, 1.95, 41.25], [5.44, 7.8, 41.3], [0.04, 1.98, 41.29], [4.2, 0.02, 39.86], [1.44, 0.02, 39.83], [5.52, 1.94, 38.41], [2.7, 7.77, 38.41], [2.81, 1.98, 38.41], [1.44, 0.02, 37.0], [4.21, 0.02, 36.97], [2.75, 1.94, 35.55], [5.46, 7.77, 35.55], [0.04, 1.98, 35.55], [4.2, 0.02, 34.13], [1.44, 0.02, 34.1], [5.52, 1.94, 32.68], [2.7, 7.77, 32.68], [2.81, 1.98, 32.68], [1.42, 0.0, 31.27], [4.19, 0.01, 31.24], [2.75, 1.95, 29.83], [5.48, 7.8, 29.82], [0.03, 1.96, 29.83], [4.17, 0.02, 28.42], [1.4, 7.81, 28.39], [-0.0, 1.95, 26.98], [2.75, 7.8, 26.97], [2.69, 1.96, 26.9], [1.5, 7.68, 25.5]], "largest_force_eV_per_A": 0.06}, "notes_on_the_results": {"warnings": ["LaFeO₃'s bare levels, and so the dipole, are those of its partly filled plane, and may be far from a real surface's. So may the line-up, where the crystals hardly bond.", "BaTiO₃'s bare levels, and so the dipole, are those of its partly filled plane, and may be far from a real surface's. So may the line-up, where the crystals hardly bond.", "The joined cell has rearranged, moving an atom of O in LaFeO₃ by 2.6 Å, and another search could end elsewhere."]}, "run_times": ["structure search with the learned potential PET-MAD and D3 (140 atoms): 429 s on 16 vCPUs (AMD EPYC).", "r²SCAN+rVV10 potentials and edges of a bulk crystal in our DFT code, 2 runs (5 to 20 atoms): 11 to 17 s each on 16 vCPUs (AMD EPYC, Intel Xeon).", "HSE06 band edges of a bulk crystal in our DFT code, 2 runs (5 to 20 atoms): 19 to 29 s each on 16 vCPUs (AMD EPYC, Intel Xeon).", "r²SCAN+rVV10 relaxation of a slab in our DFT code, 5 runs (70 to 140 atoms): 43 to 1,034 s each on 16 vCPUs (AMD EPYC).", "r²SCAN+rVV10 single point of a slab in our DFT code, 5 runs (70 to 140 atoms): 54 to 358 s each on 16 vCPUs (AMD EPYC, Intel Xeon)."]}